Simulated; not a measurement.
{"series": "Ordered monolayers: R = biphenyl-4-yl; bare Al(111); 4.84 molecules per nm²", "what_changes": "the head", "about": "These values are gathered from the members' own records, and the series may have further members that aren't given here. A pair of members is compared in the methods that have both. The methods disagree on it if two put it in opposite orders, each by more than any stated margin, and it's otherwise too close to tell if one is within that margin. Signs are counted likewise. A percentage is null where the mean size is within the margin. Agreement between methods doesn't show that they're right.", "quantities": [{"quantity": "the energy of the equation, per molecule, in eV", "methods_and_checks": ["Plane-wave PAW DFT in VASP 6.6.1, at 0 K with no vibrations. rev-vdW-DF2 relaxed the structures, and r²SCAN+rVV10, optB88-vdW and BEEF-vdW are single points on those. This slab is thin: in single points with six more planes, three layers bound 0.05 to 0.14 eV (3 to 4%) more weakly, and their changes of work function were up to 0.1 eV (8%) more negative. These calculations missed our marks against measured monolayers, as their changes of work function are off by 69 to 87%, mostly too negative, and their energies are unchecked. A second, harder search of 55 random layers found a packing over 0.1 eV lower for 3 of them, by up to 0.3 eV (16%). It moved their changes of work function, which depend strongly on the packing, by about 0.14 eV (12%) on average, and by up to 1.6 eV."], "members": [{"member": "R–COOH → RCOO* + ½ H₂", "rev-vdW-DF2": -2.48, "r²SCAN+rVV10": -2.54, "optB88-vdW": -2.9, "BEEF-vdW": -2.05}, {"member": "R–PO(OH)₂ → RPO₃H* + ½ H₂", "rev-vdW-DF2": -2.96, "r²SCAN+rVV10": -3.02, "optB88-vdW": -3.42, "BEEF-vdW": -2.34}, {"member": "R–SH → RS* + ½ H₂", "rev-vdW-DF2": -1.65, "r²SCAN+rVV10": -1.68, "optB88-vdW": -1.94, "BEEF-vdW": -1.13}], "agreement": {"margin": 0.1, "all methods": {"on_each_member's_sign": {"agree": 3, "disagree": 0}, "on_each_pair's_order": {"agree": 3, "disagree": 0}}, "r²SCAN+rVV10 against rev-vdW-DF2": {"on_each_member's_sign": {"agree": 3, "disagree": 0}, "on_each_pair's_order": {"agree": 3, "disagree": 0}, "mean_difference": -0.05, "mean_absolute_difference_as_percent_of_the_mean_size": 2.1, "mean_absolute_difference_in_changes_between_members_as_percent_of_their_mean_size": 2.3}, "optB88-vdW against rev-vdW-DF2": {"on_each_member's_sign": {"agree": 3, "disagree": 0}, "on_each_pair's_order": {"agree": 3, "disagree": 0}, "mean_difference": -0.39, "mean_absolute_difference_as_percent_of_the_mean_size": 16.5, "mean_absolute_difference_in_changes_between_members_as_percent_of_their_mean_size": 13.0}, "BEEF-vdW against rev-vdW-DF2": {"on_each_member's_sign": {"agree": 3, "disagree": 0}, "on_each_pair's_order": {"agree": 3, "disagree": 0}, "mean_difference": 0.523, "mean_absolute_difference_as_percent_of_the_mean_size": 22.1, "mean_absolute_difference_in_changes_between_members_as_percent_of_their_mean_size": 14.5}}}, {"quantity": "the change of work function, in eV", "methods_and_checks": ["Plane-wave PAW DFT in VASP 6.6.1, at 0 K with no vibrations. rev-vdW-DF2 relaxed the structures, and r²SCAN+rVV10, optB88-vdW and BEEF-vdW are single points on those. This slab is thin: in single points with six more planes, three layers bound 0.05 to 0.14 eV (3 to 4%) more weakly, and their changes of work function were up to 0.1 eV (8%) more negative. These calculations missed our marks against measured monolayers, as their changes of work function are off by 69 to 87%, mostly too negative, and their energies are unchecked. A second, harder search of 55 random layers found a packing over 0.1 eV lower for 3 of them, by up to 0.3 eV (16%). It moved their changes of work function, which depend strongly on the packing, by about 0.14 eV (12%) on average, and by up to 1.6 eV."], "members": [{"member": "R–COOH → RCOO* + ½ H₂", "rev-vdW-DF2": -1.58, "r²SCAN+rVV10": -1.77, "optB88-vdW": -1.52, "BEEF-vdW": -1.55}, {"member": "R–PO(OH)₂ → RPO₃H* + ½ H₂", "rev-vdW-DF2": -2.11, "r²SCAN+rVV10": -2.31, "optB88-vdW": -2.05, "BEEF-vdW": -2.08}, {"member": "R–SH → RS* + ½ H₂", "rev-vdW-DF2": -0.73, "r²SCAN+rVV10": -0.83, "optB88-vdW": -0.66, "BEEF-vdW": -0.65}], "agreement": {"margin": 0.3, "all methods": {"on_each_member's_sign": {"agree": 3, "disagree": 0}, "on_each_pair's_order": {"agree": 3, "disagree": 0}}, "r²SCAN+rVV10 against rev-vdW-DF2": {"on_each_member's_sign": {"agree": 3, "disagree": 0}, "on_each_pair's_order": {"agree": 3, "disagree": 0}, "mean_difference": -0.163, "mean_absolute_difference_as_percent_of_the_mean_size": 11.1, "mean_absolute_difference_in_changes_between_members_as_percent_of_their_mean_size": 7.2}, "optB88-vdW against rev-vdW-DF2": {"on_each_member's_sign": {"agree": 3, "disagree": 0}, "on_each_pair's_order": {"agree": 3, "disagree": 0}, "mean_difference": 0.0633, "mean_absolute_difference_as_percent_of_the_mean_size": 4.3, "mean_absolute_difference_in_changes_between_members_as_percent_of_their_mean_size": 0.7}, "BEEF-vdW against rev-vdW-DF2": {"on_each_member's_sign": {"agree": 3, "disagree": 0}, "on_each_pair's_order": {"agree": 3, "disagree": 0}, "mean_difference": 0.0467, "mean_absolute_difference_as_percent_of_the_mean_size": 3.2, "mean_absolute_difference_in_changes_between_members_as_percent_of_their_mean_size": 3.6}}}]}